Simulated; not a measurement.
{"series": "Adsorption of the hydrides of C, N, O and F on bare monoclinic HfO₂(001)", "what_changes": "the element", "about": "These values are gathered from the members' own records, and the series may have further members that aren't given here. A pair of members is compared in the methods that have both. The methods disagree on it if two put it in opposite orders, each by more than any stated margin, and it's otherwise too close to tell if one is within that margin. Signs are counted likewise. A percentage is null where the mean size is within the margin. Agreement between methods doesn't show that they're right.", "quantities": [{"quantity": "adsorption energy, in eV", "methods_and_checks": ["Plane-wave PAW DFT, with one adsorbate in a periodic slab's cell. A learned potential proposed the poses, r²SCAN+rVV10 relaxed the best, and the other functionals took its lowest structure, which they relaxed again on metals and left as it was elsewhere, so another form may be lower in them. Each value is for the lowest structure found in which the adsorbate stays whole, counted from the clean slab and the free adsorbate, and is negative for binding. A member that reacted in every start, or in effect in its lowest structure, is missing. Reactions weren't searched for and no barrier was calculated, so a member with no remark on a lower product may be only metastable too. Members can also differ in their cell, as each one's coverage shows, and unlike surfaces in their slab's thickness and in how fully they're ended."], "members": [{"member": "CH4", "note": "0.9 per nm²; H partly bonded to the surface's Hf at 2.57 Å; counted from a metastable form of the clean slab", "r²SCAN+rVV10": -0.29, "rev-vdW-DF2": -0.17, "RPBE-D3": -0.15, "HSE06-D3": -0.28, "ωB97M-V": -0.28}, {"member": "NH3", "note": "0.9 per nm²; N bonded to the surface's Hf at 2.35 Å, hydrogen-bonded; counted from a metastable form of the clean slab", "r²SCAN+rVV10": -1.64, "rev-vdW-DF2": -1.45, "RPBE-D3": -1.32, "HSE06-D3": -1.58, "ωB97M-V": -1.63}, {"member": "H2O", "note": "0.9 per nm²; O bonded to the surface's Hf at 2.30 Å, hydrogen-bonded; counted from a metastable form of the clean slab; the search also met a lower product of a reaction, at -2.58 eV in r²SCAN+rVV10", "r²SCAN+rVV10": -1.64, "rev-vdW-DF2": -1.41, "RPBE-D3": -1.13, "HSE06-D3": -1.51, "ωB97M-V": -1.61}], "agreement": {"margin": 0.05, "all methods": {"on_each_member's_sign": {"agree": 3, "disagree": 0}, "on_each_pair's_order": {"agree": 2, "disagree": 0, "too_close_to_tell": 1}}, "rev-vdW-DF2 against r²SCAN+rVV10": {"on_each_member's_sign": {"agree": 3, "disagree": 0}, "on_each_pair's_order": {"agree": 2, "disagree": 0, "too_close_to_tell": 1}, "mean_difference": 0.18, "mean_absolute_difference_as_percent_of_the_mean_size": 15.1, "mean_absolute_difference_in_changes_between_members_as_percent_of_their_mean_size": 8.1}, "RPBE-D3 against r²SCAN+rVV10": {"on_each_member's_sign": {"agree": 3, "disagree": 0}, "on_each_pair's_order": {"agree": 2, "disagree": 0, "too_close_to_tell": 1}, "mean_difference": 0.323, "mean_absolute_difference_as_percent_of_the_mean_size": 27.2, "mean_absolute_difference_in_changes_between_members_as_percent_of_their_mean_size": 27.4}, "HSE06-D3 against r²SCAN+rVV10": {"on_each_member's_sign": {"agree": 3, "disagree": 0}, "on_each_pair's_order": {"agree": 2, "disagree": 0, "too_close_to_tell": 1}, "mean_difference": 0.0667, "mean_absolute_difference_as_percent_of_the_mean_size": 5.6, "mean_absolute_difference_in_changes_between_members_as_percent_of_their_mean_size": 8.9}, "ωB97M-V against r²SCAN+rVV10": {"on_each_member's_sign": {"agree": 3, "disagree": 0}, "on_each_pair's_order": {"agree": 2, "disagree": 0, "too_close_to_tell": 1}, "mean_difference": 0.0167, "mean_absolute_difference_as_percent_of_the_mean_size": 1.4, "mean_absolute_difference_in_changes_between_members_as_percent_of_their_mean_size": 1.5}}}]}